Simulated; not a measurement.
{"property": "local vibrational modes of a defect", "host": "rock-salt MgO", "formula": "MgO", "defect": "B on a site of Mg paired with a vacancy of O", "symbol": "B_Mg–v_O", "charge": "+2", "space_group_of_the_host": "Fm-3m", "series": ["Local modes of B on a site of Mg paired with another defect, in rock-salt MgO", "Local modes of B_Mg–v_O in rock-salt MgO, by charge", "Local modes of B_Mg–v_O(+2) across hosts"], "method": "Every value is calculated by DFT, and not measured, in the plane-wave PAW program VASP 6.6.1, and is in the meta-GGA r²SCAN unless it's under another method's name. The cell has 78 sites, on the lattice of r²SCAN in our DFT code, with one mean-value k-point, a cutoff of 500 eV and the PAW files B_GW, Mg and O_GW_new. Its charge has a uniform background, and its forces no correction for that. Each run began with a rough one in PBEsol, from neutral atoms, whose mismatch in charge can set off a BRMIX warning there. The form and spin that it starts from were the lowest at this charge in HSE06, in a search of many sites, shapes and spins in our DFT code, on an earlier build, in which this charge is stable for some Fermi levels. That leaves out states whose carrier spreads into the host's bands. Such a search misses a lower form in about 4% of cases. r²SCAN relaxed that start, and moved the light atom (B#1) by ±0.02 Å along three axes. The other force constants began as the perfect supercell's in r²SCAN, with guessed springs for new bonds. Those that a local mode needs were then calculated, by further moves along it, until at least 95% of it lay along calculated moves. That analysis is by our own code. To compare methods, the screened hybrid HSE06 and the GGAs PBEsol and RPBE were each set to relax the defect in that cell, and to move it there along the highest of those modes, up to three (only the highest of a degenerate set), allowing for a small change in their shape. All keep that one lattice. Each method's own would change its values. There is no dispersion term, spin–orbit coupling, temperature or zero-point expansion of the lattice.", "lab_check": "For modes of heavier atoms, r²SCAN passed a check against 45 measured lines in semiconductors, with none in an oxide. It found no mode for one. Its harmonic values of the rest were 2.0% off on average and 9% at worst, and its changes between defects in one host were 8% off, with the right sign in 269 of the 270 that were over 3%. HSE06 was about 2% off, and PBEsol and RPBE 3 to 4% too low. Over both H and heavier atoms, 45 isotope shifts were 4.6% off. Most of the measured lines were read in abstracts, reviews and tables, and no mode in a gap of the host's bands was among them.", "known_error": "In 95 defects in oxides, nitrides and other crystals with wide gaps, a cell of about twice this size changed local modes by 0.5% on average and 2.6% at most, but for one that relaxed otherwise. A 2×2×2 k-mesh changed those of about 120 defects by 0.2% on average and 3% at most. Harder PAW files at 950 eV changed 115 defects' modes by 0.5% on average and 7% at most. Moving every atom changed three defects' by at most 0.2%. A mode near a band's edge can count as local in one cell and not in another, and one can be missed if it's weakly localised, above all in a gap, or if it lies mostly on a displaced neighbour. Under 1,000 cm⁻¹ HSE06's values, which come from its forces, are now and then rough. ", "definitions": "A local mode here lies outside the perfect crystal's phonon bands (over 1% above their top, or in a gap and 2.5% clear of them), and has at least 30% of its kinetic energy on the light atoms and their neighbours. The defect's other atoms may have modes of their own, which are given apart, and only where they were calculated and lie over 2% above the bands. The point group is that of the atoms within about 3 Å of the defect, to 0.05 Å. Modes that it makes degenerate are given as one, at their mean, since the cell's shape and its k-points can split them, and can lower the point group too. Wavenumbers are harmonic unless they're called anharmonic, and are for each element's commonest isotope. Whether a mode shows in infrared absorption or Raman scattering isn't calculated. A light atom's force constants and own wavenumbers are with every other atom held, along its three principal axes, and aren't lines of a spectrum. Its quartiles are those of the wavenumbers among which its kinetic energy along that axis is shared once all atoms move. Inside the host's bands these are rough, since they rest mostly on the perfect crystal's force constants, and are no sharp lines. A small v is a vacancy.", "structure_in_r²SCAN": {"shape": "One B lies 0.89 Å from a 6-fold site of Mg, with 3 O at 1.40 to 1.41 Å and 3 Mg at 2.44 to 2.45 Å. A 6-fold site of O is empty, 2.72 Å from the B.", "point_group": "Cs", "atoms_Å": {"B#1": "0.000 0.000 0.000", "O#2": "-0.436 -0.434 1.262", "O#3": "1.248 -0.451 -0.472", "O#4": "-0.447 1.250 -0.471", "Mg#5": "1.681 1.685 -0.532", "Mg#6": "-0.534 1.680 1.690", "Mg#7": "1.686 -0.539 1.689"}, "largest_force_left_eV/Å": 0.002}, "electrons_in_r²SCAN": {"net_spin_μB": 1, "least_gap_within_one_spin_at_the_k_point_eV": 3.58, "energies_of_other_net_spins_above_it_unrelaxed_eV": {"3 μB": 6.03}}, "top_of_the_host's_phonon_bands_in_r²SCAN": "703 cm⁻¹, from the force constants of a perfect cell of 160 sites. Those lack the long-range field of the longest longitudinal optical waves, which may lie higher, or in a gap. Without that field a gap among the optical bands can also close, and a mode in it then isn't listed.", "local_modes": [{"r²SCAN_wavenumber_cm⁻¹": 1155, "degeneracy": 1, "lies": "64% above the host's phonon bands", "shares_of_its_kinetic_energy": {"B#1": 0.74, "O#2": 0.15, "O#3": 0.04, "O#4": 0.04}, "moves_for_a_longest_of_1": {"B#1": "0.41 0.37 -0.83", "O#2": "-0.13 -0.13 0.32", "O#3": "-0.16 0.03 0.12", "O#4": "0.02 -0.15 0.11"}, "changes_of_bonds_with_those_moves": {"B#1–O#2": 1.36, "B#1–O#3": -0.72, "B#1–O#4": -0.65, "B#1–Mg#5": -0.76, "B#1–Mg#6": 0.43, "B#1–Mg#7": 0.39}, "direction_of_B#1's_move": "21° from a ⟨111⟩ direction", "isotopes_in_r²SCAN": [{"change": "¹⁰B in place of ¹¹B at B#1", "wavenumber_cm⁻¹": 1197, "shift_cm⁻¹": 42.0}, {"change": "¹⁸O in place of ¹⁶O at O#2", "wavenumber_cm⁻¹": 1146, "shift_cm⁻¹": -9.2}], "by_method_cm⁻¹": {"r²SCAN": 1155, "HSE06": 1188, "PBEsol": 1140, "RPBE": 1130}, "methods'_range_as_%_of_their_mean": 5.0}, {"r²SCAN_wavenumber_cm⁻¹": 1137, "degeneracy": 1, "lies": "62% above the host's phonon bands", "shares_of_its_kinetic_energy": {"B#1": 0.74, "O#4": 0.12, "O#3": 0.11}, "moves_for_a_longest_of_1": {"B#1": "0.69 -0.72 0.02", "O#2": "-0.05 0.06 -0.01", "O#3": "-0.27 0.15 0.09", "O#4": "-0.15 0.28 -0.09"}, "changes_of_bonds_with_those_moves": {"B#1–O#3": -1.15, "B#1–O#4": 1.19, "B#1–Mg#6": 0.67, "B#1–Mg#7": -0.69}, "direction_of_B#1's_move": "2° from a ⟨110⟩ direction", "isotopes_in_r²SCAN": [{"change": "¹⁰B in place of ¹¹B at B#1", "wavenumber_cm⁻¹": 1179, "shift_cm⁻¹": 41.1}], "by_method_cm⁻¹": {"r²SCAN": 1137, "HSE06": 1172, "PBEsol": 1122, "RPBE": 1114}, "methods'_range_as_%_of_their_mean": 5.1}, {"r²SCAN_wavenumber_cm⁻¹": 855, "degeneracy": 1, "lies": "22% above the host's phonon bands", "motion": "It's mostly a motion of other atoms, with under a tenth of its kinetic energy on B#1.", "shares_of_its_kinetic_energy": {"O#3": 0.32, "O#4": 0.32, "O#2": 0.32, "B#1": 0.02}, "moves_for_a_longest_of_1": {"B#1": "-0.19 -0.19 -0.17", "O#2": "-0.34 -0.34 0.87", "O#3": "0.85 -0.37 -0.38", "O#4": "-0.36 0.85 -0.38"}, "changes_of_bonds_with_those_moves": {"B#1–O#2": 1.03, "B#1–O#3": 1.05, "B#1–O#4": 1.05, "B#1–Mg#5": 0.19, "B#1–Mg#6": 0.17, "B#1–Mg#7": 0.17}, "isotopes_in_r²SCAN": [{"change": "¹⁰B in place of ¹¹B at B#1", "wavenumber_cm⁻¹": 856, "shift_cm⁻¹": 1.2}], "by_method_cm⁻¹": {"r²SCAN": 855, "HSE06": 874, "PBEsol": 834, "RPBE": 834}, "methods'_range_as_%_of_their_mean": 4.8}, {"r²SCAN_wavenumber_cm⁻¹": 746, "degeneracy": 1, "lies": "6% above the host's phonon bands", "shares_of_its_kinetic_energy": {"B#1": 0.57, "O#2": 0.08, "O#3": 0.07, "O#4": 0.07}, "moves_for_a_longest_of_1": {"B#1": "-0.59 -0.59 -0.55", "O#2": "0.20 0.21 0.09", "O#3": "0.08 0.21 0.18", "O#4": "0.21 0.08 0.19", "Mg#5": "0.07 0.07 -0.08", "Mg#6": "-0.08 0.06 0.07", "Mg#7": "0.06 -0.08 0.07"}, "changes_of_bonds_with_those_moves": {"B#1–Mg#5": 0.8, "B#1–Mg#6": 0.76, "B#1–Mg#7": 0.77}, "direction_of_B#1's_move": "2° from a ⟨111⟩ direction", "isotopes_in_r²SCAN": [{"change": "¹⁰B in place of ¹¹B at B#1", "wavenumber_cm⁻¹": 767, "shift_cm⁻¹": 21.1}]}], "light_atoms_in_r²SCAN": [{"atom": "B#1", "neighbours_Å": {"O#2": 1.404, "O#3": 1.409, "O#4": 1.409, "Mg#5": 2.438, "Mg#6": 2.442, "Mg#7": 2.446}, "principal_axes": [{"axis": "0.41 0.37 -0.83", "force_constant_eV/Å²": 41.6, "own_wavenumber_cm⁻¹": 1014, "quartiles_cm⁻¹": [650, 1160, 1160]}, {"axis": "0.69 -0.72 0.02", "force_constant_eV/Å²": 40.2, "own_wavenumber_cm⁻¹": 996, "quartiles_cm⁻¹": [650, 1140, 1140]}, {"axis": "-0.59 -0.59 -0.55", "force_constant_eV/Å²": 16.5, "own_wavenumber_cm⁻¹": 639, "quartiles_cm⁻¹": [460, 750, 750]}]}], "bonds_by_method_Å": {"mean from B#1 to O#2, O#3 and O#4": {"r²SCAN": 1.407, "HSE06": 1.401, "PBEsol": 1.414, "RPBE": 1.418}}, "host_crystal": {"primitive_cell_Å": ["2.1019 -2.1019 0.0000", "-2.1019 0.0000 -2.1019", "2.1019 2.1019 0.0000"], "supercell_matrices": {"78 sites": [[-1, 3, 1], [1, 3, 4], [4, 3, 2]]}}, "run_times": ["r²SCAN relaxation, force constants and local modes, in VASP, in the small cell (77 atoms): 2,927 s on 16 vCPUs (AMD EPYC).", "HSE06 relaxation and displacements, in VASP, in the small cell (77 atoms): 1,810 s on 32 vCPUs (Intel Xeon).", "PBEsol relaxation and displacements, in VASP, in the small cell (77 atoms): 361 s on 16 vCPUs (AMD EPYC).", "RPBE relaxation and displacements, in VASP, in the small cell (77 atoms): 1,689 s on 16 vCPUs (Intel Xeon).", "r²SCAN single point at another spin, in VASP, in the small cell (77 atoms): 264 s on 16 vCPUs (AMD EPYC)."]}